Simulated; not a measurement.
{"formula": "AlPTe4", "space_group": "P-42c", "property": "band gap", "method": {"name": "HSE06, without phonons or spin–orbit coupling, but for the values that name the coupling", "program": "dft", "known_error": "In our tests on 150 semiconductors to which it gave 1 to 4 eV, HSE06 missed the measured gap by 0.3 eV on average, and was up to about 1 eV too narrow in ionic ones."}, "notes": ["The change that spin–orbit coupling makes to the gap is from HSE06 made self-consistent with it.", "In our tests on 16 gaps under 4 eV, HSE06 with the coupling was 0.2 eV narrower than measured on average, and it can be 1 eV narrower in an ionic crystal."], "caution": "The crystal's structure or ground state is in some doubt; see the notes after the results.", "structure": {"cell": {"a": 6.741, "c": 9.166}, "sites": [["Al", "2a", 0, 0, 0.25], ["P", "2b", 0.5, 0, 0.25], ["Te", "8n", 0.1922, 0.2603, 0.5922]], "relaxed_in": "r²SCAN+rVV10", "starting_structure": "a guess, made by putting other elements into another crystal's structure, and relaxing or resizing it with learned potentials"}, "values": {"band_gap_eV": 1.04, "gap_type": "direct", "valence_top_at": "Γ", "conduction_bottom_at": "Γ", "least_direct_gap_eV": 1.04, "band_gap_with_spin_orbit_eV": 0.99, "least_direct_gap_with_spin_orbit_eV": 0.99}, "ground_state": {"method": "r²SCAN+rVV10", "program": "dft", "energy_above_hull_meV_per_atom": 109, "band_gap_eV": 0.65, "band_gap_with_spin_orbit_eV": 0.62, "magnetic_order": "none"}, "notes_on_the_results": {"notes": ["The remaining notes are on the crystal's structure and ground state.", "Learned potentials relaxed some other structures of this formula and put them higher, and DFT didn't calculate them, so one may still be lower."]}, "run_times": {"this_property": ["HSE06 single point with band energies (12 atoms, 32 k-points, bands at 1 k-point): 21 s on 16 vCPUs (AMD EPYC).", "HSE06 single point (12 atoms, 8 k-points): 8 s on 16 vCPUs (AMD EPYC).", "HSE06+SOC single point (12 atoms, 8 k-points): 50 s on 16 vCPUs (AMD EPYC).", "Together these used 21 vCPU-minutes."]}}